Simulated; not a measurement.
{"formula": "V15Mo", "space_group": "Cmmm", "property": "magnetic ground state among collinear orders", "method": {"name": "r²SCAN", "program": "dft", "known_error": "On metals of V to Ni other than oxides and halides in our tests, it told rightly whether a magnet has a net moment or is an antiferromagnet in 82 of 96, made strong magnets' net moments 14% too large on average, and gave moments to 13 of 22 that have no magnetic order. Its competing phases and elements may have used any of our builds. Put on one zero, their energies agreed within 0.13 meV per atom in nine of ten, but about one magnetic run in fifty ended in another state."}, "notes": ["The moments are spins alone, and a site's is that within a sphere whose radius is about 0.4 of its atom's shortest bond.", "A label such as V1 counts that element's sites, in the structure's order.", "Plain r²SCAN's moments in the antiferromagnetic metals that we tested were about right where the measured ones are large, but 1 to 2 μB too high where those are about 2 μB or less. Plain r²SCAN also gives moments, small or large, to many metals that have no magnetic order."], "caution": "Some of these results are doubtful; see the notes after them.", "values": {"magnetic_order": "antiferromagnetic", "kind_of_order_is_decided_in_this_method": true, "net_moment_μB_per_formula_unit": 0.0, "site_moments_μB": {"V1": [0.86, -0.86], "V2": [0.86, -0.86], "V4": [0.56, -0.56], "V6": [0.7, -0.7], "V7": [0.39, -0.39, 0.36, -0.36]}, "list_of_orders": [{"order": "the ground state's order (spins opposed in half of the V4–V6 pairs at 2.56 Å and half of the V1–V4 pairs at 2.59 Å)", "energy_meV_per_magnetic_atom": -1.9}, {"order": "spins opposed in all of the V1–V4 pairs at 2.59 Å (0.2 to 0.5 μB on only 31% of the V)", "energy_meV_per_magnetic_atom": 0}, {"order": "no moments", "energy_meV_per_magnetic_atom": 1.3}]}, "structure": {"cell": {"a": 6.012, "b": 8.506, "c": 8.47}, "sites": [["V", "2a", 0, 0, 0], ["V", "2b", 0.5, 0, 0], ["V", "2c", 0.5, 0, 0.5], ["V", "4e", 0.25, 0.25, 0], ["V", "4f", 0.25, 0.25, 0.5], ["V", "8n", 0, 0.2535, 0.2465], ["V", "8o", 0.2498, 0, 0.2508], ["Mo", "2d", 0, 0, 0.5]], "relaxed_in": "r²SCAN", "starting_structure": "a guess, made by putting other elements into another crystal's structure, and relaxing or resizing it with learned potentials"}, "ground_state": {"method": "r²SCAN", "program": "dft", "energy_above_hull_meV_per_atom": 14}, "notes_on_the_results": {"notes": ["By their coarse meshes of k-points, the list's energies can be several meV off.", "Spins are opposed in half of the V4–V6 pairs at 2.57 Å and in half of the V1–V4 pairs at 2.60 Å. DFT often gives a metal weak moments that the real one lacks, so this one's may not be real.", "This is the lowest state found from 16 collinear starts. The list's distances and energies, per magnetic atom, are from rougher runs with fewer k-points, on the structure relaxed from parallel spins. With the two compared states relaxed and with the full k-points, this state lies 4.9 meV per magnetic atom below the state that parallel spins led to. Some spins of a parallel start turned over by themselves, so there is no relaxed parallel state to compare with. The atoms that count as magnetic here are 53% of the V.", "In its magnetic order, a distortion shifts atoms by up to 0.01 Å, which is averaged out in the structure that is given."]}}